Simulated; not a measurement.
{"formula": "Ta8Nb21", "space_group": "I4/m", "property": "Bader charges", "method": {"name": "r²SCAN, with Bader's analysis of the density", "program": "our DFT code", "known_error": "In our tests on over 100 crystals, our DFT code's and VASP's mean charges of an element differed by 0.01 e in the median, and by about 0.3 e at most, in perchlorates, where our DFT code's match a calculation with all the electrons."}, "notes": ["Sites are numbered by element in the order of the structure's list, and are given only where an element's atoms differ by 0.05 e or more.", "A Bader charge is not an oxidation state: in a salt it's usually smaller, and in an alloy it also counts how the atoms share the space.", "Our own script averages the atoms' charges, and gives any maximum of the density on a bond between two like atoms of a non-metal or metalloid to those atoms.", "Electrons between the atoms, as in an electride, count as an atom's unless the density has a maximum there.", "The values leave out spin–orbit coupling."], "values": {"mean_charges_e": {"Ta": -0.11, "Nb": 0.04}, "charges_of_unlike_sites_e": {"Nb1": 0.07, "Nb2": 0.01, "Nb3": 0.09, "Nb4": 0.02, "Nb5": 0.03, "Nb6": 0.05}, "mean_basin_volumes_Å3": {"Ta": 18.9, "Nb": 17.7}}, "structure": {"cell": {"a": 17.813, "c": 3.295}, "sites": [["Ta", "8h", 0.104, 0.241, 0], ["Ta", "8h", 0.3804, 0.5517, 0], ["Nb", "2a", 0, 0, 0], ["Nb", "8h", 0.0348, 0.4133, 0], ["Nb", "8h", 0.0688, 0.8266, 0], ["Nb", "8h", 0.1372, 0.6554, 0], ["Nb", "8h", 0.2074, 0.4838, 0], ["Nb", "8h", 0.2753, 0.3104, 0]], "relaxed_in": "r²SCAN", "starting_structure": "a guess, made by putting other elements into another crystal's structure, and relaxing or resizing it with learned potentials"}, "ground_state": {"method": "r²SCAN", "program": "our DFT code", "energy_above_hull_meV_per_atom": 2, "magnetic_order": "none"}, "run_times": {"this_property": ["Our DFT code, r²SCAN single point with Bader charges (29 atoms, 160 k-points): 66 s on 16 vCPUs (Intel Xeon)."]}}